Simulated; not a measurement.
{"formula": "RbCmSe2", "space_group": "R-3m", "property": "magnetic ground state among collinear orders", "method": {"name": "r²SCAN+rVV10", "program": "dft", "known_error": "On compounds of Ce, Yb and the actinides in our tests, it told rightly whether a magnet has a net moment or is an antiferromagnet in 29 of 41, and gave moments to 30 of 43 that have no magnetic order."}, "notes": ["The moments are spins alone, and a site's is that within a sphere whose radius is about 0.4 of its atom's shortest bond.", "The values with spin–orbit coupling rest on a further run, with no atom moved and the spins started along c. All the others leave it out.", "Nearly all the compounds of Cm from which the hull is built are copies of like elements' compounds, so a missing competing phase is likelier than usual.", "The gap in r²SCAN+rVV10 is typically 20 to 30% too narrow, by our tests.", "With spin–orbit coupling a gap in r²SCAN+rVV10 is usually too narrow, so it needn't be nearer the real one than the gap without.", "The nearest spins form triangles, whose three spins can't all be opposed. So a non-collinear order, which this search leaves out, may be lower."], "caution": "Some of these results are doubtful; see the notes after them.", "structure": {"cell": {"a": 4.285, "c": 23.696}, "sites": [["Rb", "3a", 0, 0, 0], ["Cm", "3b", 0, 0, 0.5], ["Se", "6c", 0, 0, 0.2337]], "relaxed_in": "r²SCAN+rVV10", "starting_structure": "a guess, made by putting other elements into another crystal's structure, with its cell estimated from like compounds, by learned potentials and a fit to DFT's volumes"}, "values": {"magnetic_order": "antiferromagnetic", "kind_of_order_is_decided_in_this_method": true, "net_moment_μB_per_formula_unit": 0.0, "site_moments_μB": {"Cm": [6.77, -6.77]}, "with_spin_orbit": {"sizes_of_spin_moments_μB": {"Cm": 6.6}}, "without_it_on_the_same_k_points": {"sizes_of_spin_moments_μB": {"Cm": 6.77}}, "list_of_orders": [{"order": "the ground state's order (spins opposed in 2/3 of the Cm–Cm pairs at 4.29 Å, 2/3 at 7.42 Å and 1/3 at 8.28 Å)", "energy_meV_per_magnetic_atom": -7.1}, {"order": "spins opposed in 2/3 of the Cm–Cm pairs at 4.29 Å, 2/3 at 7.42 Å and 2/3 at 8.28 Å", "energy_meV_per_magnetic_atom": -7.0}, {"order": "spins opposed in 2/3 of the Cm–Cm pairs at 4.29 Å, 1/3 at 7.42 Å and 1/3 at 8.28 Å", "energy_meV_per_magnetic_atom": -7.0}, {"order": "spins opposed in none of the Cm–Cm pairs at 4.29 Å, none at 7.42 Å and all at 8.28 Å", "energy_meV_per_magnetic_atom": -0.1}, {"order": "parallel spins", "energy_meV_per_magnetic_atom": 0}]}, "ground_state": {"method": "r²SCAN+rVV10", "program": "dft", "energy_above_hull_meV_per_atom": 0}, "notes_on_the_results": {"notes": ["By their coarse meshes of k-points, the list's energies can be several meV off.", "Spins are opposed in 2/3 of the Cm–Cm pairs at 4.29 Å. The spins form alternating (101) layers, 3.7 Å apart.", "This is the lowest state found from five collinear starts. The list's distances and energies, per Cm, are from rougher runs with fewer k-points, on the structure relaxed from parallel spins. With the full k-points, and relaxed only where that promised a gain, this state lies 7.0 meV per Cm below parallel spins. Relaxing this order promised next to no gain, so its structure is the one to which the parallel start relaxed."]}}